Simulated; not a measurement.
{"formula": "LaGdV2O8", "space_group": "I-4m2", "property": "Bader charges", "method": {"name": "r²SCAN, with Bader's analysis of the density", "program": "our DFT code", "known_error": "In our tests on over 100 crystals, our DFT code's and VASP's mean charges of an element differed by 0.01 e in the median, and by about 0.3 e at most, in perchlorates, where our DFT code's match a calculation with all the electrons."}, "notes": ["A Bader charge is not an oxidation state: in a salt it's usually smaller, and in an alloy it also counts how the atoms share the space.", "Our own script averages the atoms' charges, and gives any maximum of the density on a bond between two like atoms of a non-metal or metalloid to those atoms.", "The remaining notes are on the crystal's structure and ground state.", "In a wide-gap oxide of Ti, V, Nb, Ta, Mo or W, the gap in r²SCAN is typically 0 to 15% below the measured edge of absorption, by our tests.", "r²SCAN can choose the wrong magnetic order, or give one to a crystal that really has none."], "caution": "The crystal's structure or ground state is in some doubt; see the notes after the results.", "values": {"mean_charges_e": {"La": 2.25, "Gd": 2.27, "V": 2.26, "O": -1.13}, "mean_basin_volumes_Å3": {"La": 17.4, "Gd": 14.4, "V": 7.5, "O": 15.9}}, "structure": {"cell": {"a": 7.342, "c": 6.442}, "sites": [["La", "2a", 0, 0, 0], ["Gd", "2c", 0, 0.5, 0.25], ["V", "2b", 0, 0, 0.5], ["V", "2d", 0, 0.5, 0.75], ["O", "8i", 0.183, 0, 0.6649], ["O", "8i", 0.3237, 0, 0.0771]], "relaxed_in": "r²SCAN", "starting_structure": "a guess, made by putting other elements into another crystal's structure, and relaxing or resizing it with learned potentials"}, "ground_state": {"method": "r²SCAN", "program": "our DFT code", "energy_above_hull_meV_per_atom": 10, "magnetic_order": "ferromagnetic", "kind_of_order_is_decided_in_this_method": false}, "notes_on_the_results": {"notes": ["The remaining notes are on the crystal's structure and ground state.", "The magnetic order is undecided, since the lowest states are too close to rank with confidence."]}, "run_times": {"this_property": ["Our DFT code, r²SCAN single point with Bader charges (12 atoms, 256 k-points, spin-polarised): 88 s on 4 vCPUs (Intel Xeon)."]}}